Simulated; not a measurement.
{"material": "I4₁/amd Sn(100) on I4/mmm Bi₂O₂Se(101)", "family": "metals on semiconductors and insulators", "design": {"substrate": "Bi2O2Se", "film": "Sn", "fit": 1}, "method": "One abrupt interface between two stoichiometric slabs in vacuum, at 0 K, with the film strained to the substrate. Indices are on the axes of each space group's standard setting. Each crystal was relaxed beforehand in r²SCAN+rVV10 in VASP. The learned potential PET-MAD ranked its faces and endings, and with D3 chose the arrangement, and but for magnetic metals and some other magnets set the film's thinning and inner displacements and each slab's far face, which DFT holds as they are. r²SCAN+rVV10 in our DFT code (PAW, 480 eV, dipole correction) relaxed up to 6 Å on each side of the interface, and the same atoms of each slab alone, for up to three pairs of endings. The values are those of the pair with the highest work of separation less the cost of its two cuts, which is the potential's. Band edges are those of the unstrained bulk crystals in HSE06, plus any spin–orbit shift, lined up by the atoms' potentials in each slab's middle, and followed to the interface along any field there. The spin–orbit shifts of Bi₂O₂Se are HSE06's own, on that build. They're how far the whole zone's edges move, against the mean potential, when the coupling is turned on.", "check_against_measurements": {"summary": "The barriers were compared with published measurements on 249 pairs, whatever face was measured and with a pair's two barriers related by its measured gap, and were 0.45 eV off for electrons and 0.53 for holes (root mean square), with the largest misses on wide gaps. Their differences between two substrates under one metal beat predicting none, though for electrons only narrowly without the gaps of over 5 eV, but those between two metals on one substrate didn't: they were 0.44 eV off against 0.38, though 70% of those measured at 0.2 eV or more had the right sign. The works were compared with those of 62 pairs, mostly from liquid drops on ceramics or glass and then raised by 28% (the median by which the solid metals' calculated surface energies exceed their liquids' measured surface tensions), and were 0.76 J/m² too high on average, most of all on nitrides, SiC and diamond, and their differences were worse than predicting none (1.04 against 0.54 J/m²). The dipole is unchecked. Where two metals' barriers were calculated to differ by 0.65 eV or more, the measured difference was typically a third of that, so a ranking of metals is the calculation's, and may not hold in real contacts. The 25 electron barriers that were calculated at 0.6 eV or less, with 1.5 eV or more for holes, were 0.5 eV too low on average. About a fifth of the library was added after this comparison: most of its magnets, ordered alloys and semimetals, every crystal of over 24 atoms, and those with Pr, Nd or a noble gas. Eleven electron barriers with those metals, seven of them Cr's, were then 0.77 eV off, or 0.43 without Cr on BN, which was 2.2 eV too low. Three more were stopped unfinished.", "properties": {"electron barrier": {"bar": "missed, with an error in a change of substrate of 0.63 eV, against a bar of 0.40 and 1.31 for predicting no change", "least_change_taken_as_resolved": "0.65 eV"}, "hole barrier": {"bar": "missed, with an error in a change of substrate of 0.80 eV, against a bar of 0.40 and 1.71 for predicting no change", "least_change_taken_as_resolved": "0.8 eV"}}, "failed": {"a barrier's change between two metals on one substrate": "an error of 0.44 eV, against a bar of 0.40 and 0.38 for predicting no change", "work of separation": "an error in a change of 1.04 J/m², against a bar of 0.45 and 0.54 for predicting no change"}}, "known_limit": "Against measurements of liquid metals on crystals with a gap, this method's works of separation did worse than predicting no change. They are those of ideal, clean faces, and can be many times the measured ones, above all on diamond, SiC and nitrides. Our DFT code often warns that a k-mesh, which is shifted off Γ, lacks the crystal's symmetry. For 107 bulk crystals with that warning, the HSE06 gaps were within 0.1 eV of VASP's. Its effect on the slabs is untested.", "warnings": ["Nothing tests how far the two crystals would react in time, or whether this interface could be grown. Other faces, endings or oxygen contents can give very different values."], "caution": "Some of these results are doubtful; see the notes after them.", "substrate": {"formula": "Bi2O2Se", "space_group": "I4/mmm", "lattice_lengths_A": [3.884, 3.884, 12.224], "face": "(101)", "cells_in_the_ending": 1, "outer_planes_before_relaxing": "Bi, O at 0.4 Å, Se at 1.3 Å, O at 2.2 Å", "on_the_relaxed_bare_face": "each element's outermost atom lies at a depth of 0.0 Å for Bi, 0.2 Å for O and 1.1 Å for Se", "hse06_gap_eV": 0.86, "r2scan_rvv10_gap_without_spin_orbit_coupling_eV": 0.85, "spin_orbit_coupling_included": true, "bare_ionisation_energy_eV": 4.83, "bare_electron_affinity_eV": 3.98}, "film": {"formula": "Sn", "space_group": "I4_1/amd", "lattice_lengths_A": [5.836, 5.836, 3.185], "face": "(100)", "cells_in_the_ending": 1, "outer_planes_before_relaxing": "Sn₂, Sn₂ at 2.9 Å", "note": "The lattice lengths are the unstrained crystal's, and the bare levels the strained film's.", "bare_work_function_eV": 4.06}, "fit": "4 cells of Sn(100) on 3 of Bi₂O₂Se(101), with [012] along [1-3-1], in 74.7 Å² and 122 atoms; the film is strained by +0.7% and −0.2% in the plane and −0.4% along its normal", "values": {"electron_barrier_eV": null, "hole_barrier_eV": null, "work_of_separation_J_per_m2": 0.57, "shortest_distance_across_A": 2.15, "interface_dipole_eV": null}, "standard_errors": {"electron_barrier_eV": null, "hole_barrier_eV": null, "interface_dipole_eV": null}, "definitions": {"electron_barrier_eV": "The substrate's conduction edge less the Fermi level.", "hole_barrier_eV": "The Fermi level less the substrate's valence edge.", "work_of_separation_J_per_m2": "The energy to part the interface into two relaxed slabs, with the film still strained.", "shortest_distance_across_A": "The shortest distance between an atom of the substrate and one of the film.", "interface_dipole_eV": "How far joining raises the film's levels against the substrate's, from where a common vacuum level puts them.", "standard_errors": "Rough allowances for tied endings, a field in a slab, charge in r²SCAN's bands or a semimetal's gap on the k-mesh. They aren't statistical, and leave out the method's own error."}, "search": ["the learned potential PET-MAD, with D3's dispersion, relaxed 32 placings, and has a work of separation of 0.56 J/m² for this one", "Bi₂O₂Se ends, before relaxing and in one cell of its face, in Bi, O at 0.4 Å, Se at 1.3 Å, O at 2.2 Å", "Sn ends, before relaxing and in one cell of its face, in Sn₂, Sn₂ at 2.9 Å"], "other_endings": [], "bonding": "shortest distance across 2.15 Å (Sn–O, the film's atom first); contacts within 1.17 times their covalent radii and 0.7 Å of both atoms' shortest: Sn–O 2.7 per nm² at 2.15–2.17 Å, Sn–Bi 1.3 per nm² at 3.29 Å", "structure": {"cell_A": [[-5.827, -6.413, 0.0], [5.827, -6.413, 0.0], [0.0, 0.0, 46.08]], "symbols": "Bi O Se O Bi Bi O Se O Bi Bi O Se O Bi Bi O Se O Bi Bi O Se O Bi Bi O Se O Bi Bi O Se O Bi Bi O Se O Bi Bi O Se O Bi Bi O Se O Bi Bi O Se O Bi Bi O Se O Bi Bi O Se O Bi Bi O Se O Bi Bi O Se O Bi Bi O Se O Bi Bi O Se O Bi Bi O Se O Bi Sn Sn Sn Sn Sn Sn Sn Sn Sn Sn Sn Sn Sn Sn Sn Sn Sn Sn Sn Sn Sn Sn Sn Sn Sn Sn Sn Sn Sn Sn Sn Sn", "substrate_atoms": 90, "positions_from_the_learned_potential_A": [[-1.96, -5.06, 6.98], [-0.0, -3.82, 7.16], [3.89, -6.99, 8.08], [-1.94, -4.18, 8.96], [-0.0, -2.99, 9.17], [-1.94, -5.95, 10.56], [0.0, -4.66, 10.84], [3.88, -8.12, 11.76], [-1.94, -5.21, 12.69], [-0.0, -4.01, 13.07], [-0.0, -0.59, 14.16], [-0.0, -5.8, 14.54], [-1.94, -2.88, 15.46], [-1.94, -6.38, 16.39], [-0.0, -5.18, 16.77], [-0.0, -1.76, 17.86], [3.88, -6.97, 18.24], [-1.94, -4.06, 19.17], [-0.0, -1.15, 20.09], [-0.0, -6.36, 20.47], [-0.0, -2.94, 21.56], [3.88, -8.15, 21.94], [-1.94, -5.24, 22.89], [0.01, -2.28, 23.8], [3.89, -7.44, 24.09], [0.03, -3.96, 25.38], [-1.91, -2.8, 25.65], [-1.93, -6.36, 26.59], [-0.05, -3.32, 27.58], [3.8, -8.34, 27.71], [1.93, -5.06, 6.98], [-1.94, -10.23, 7.16], [-3.88, -6.99, 8.08], [1.94, -4.18, 8.96], [-1.94, -9.4, 9.17], [1.94, -5.95, 10.56], [3.88, -4.66, 10.84], [-3.88, -8.12, 11.76], [1.94, -5.21, 12.69], [-1.94, -10.42, 13.07], [-1.94, -7.0, 14.16], [3.88, -5.8, 14.54], [1.94, -2.88, 15.46], [1.94, -6.38, 16.39], [3.88, -5.18, 16.77], [-1.94, -8.17, 17.86], [-3.88, -6.97, 18.24], [1.94, -4.06, 19.17], [-1.94, -7.56, 20.09], [3.88, -6.36, 20.47], [-1.94, -9.35, 21.56], [-3.88, -8.15, 21.94], [1.94, -5.22, 22.91], [-1.96, -8.7, 23.8], [-3.87, -7.42, 24.06], [-1.97, -10.39, 25.42], [1.95, -2.77, 25.69], [1.96, -6.35, 26.65], [-1.83, -9.75, 27.61], [-3.91, -8.0, 27.64], [-0.02, -11.47, 6.98], [1.94, -10.23, 7.16], [0.01, -6.99, 8.08], [-0.0, -10.59, 8.96], [1.94, -9.4, 9.17], [-0.0, -12.37, 10.56], [-3.88, -4.66, 10.84], [-0.0, -8.12, 11.76], [-0.0, -11.62, 12.69], [1.94, -10.42, 13.07], [1.94, -7.0, 14.16], [-3.88, -5.8, 14.54], [-0.0, -9.3, 15.46], [-0.0, -12.8, 16.39], [-3.88, -5.18, 16.77], [1.94, -8.17, 17.86], [-0.0, -6.97, 18.24], [-0.0, -10.47, 19.17], [1.94, -7.56, 20.09], [-3.88, -6.36, 20.47], [1.94, -9.35, 21.56], [-0.0, -8.15, 21.94], [-0.01, -11.66, 22.89], [1.94, -8.69, 23.81], [-0.01, -7.44, 24.08], [1.94, -10.38, 25.4], [-0.03, -9.22, 25.62], [5.78, -6.38, 26.62], [1.93, -9.59, 27.46], [0.07, -8.32, 27.68], [-5.26, -5.98, 39.02], [-2.35, -8.63, 39.1], [-2.34, -7.68, 36.26], [0.57, -0.77, 36.26], [-5.26, -6.08, 33.28], [-2.35, -8.77, 33.37], [-2.37, -7.44, 30.69], [0.48, -1.56, 30.79], [0.56, -9.19, 39.02], [-2.35, -5.42, 39.1], [-2.34, -4.47, 36.26], [0.57, -10.38, 36.26], [0.56, -9.28, 33.38], [-2.33, -5.55, 33.41], [-2.34, -4.35, 30.66], [0.59, -10.55, 30.66], [0.56, -5.98, 39.02], [3.48, -8.63, 39.1], [3.48, -7.68, 36.26], [0.57, -7.18, 36.26], [0.57, -6.05, 33.42], [3.49, -8.74, 33.32], [3.56, -6.86, 30.74], [0.65, -7.45, 30.8], [0.56, -2.77, 39.02], [3.48, -5.42, 39.1], [3.48, -4.47, 36.26], [0.57, -3.97, 36.26], [0.57, -3.0, 33.36], [3.48, -5.43, 33.35], [3.57, -3.98, 29.59], [0.42, -4.41, 29.34]], "relaxed_positions_A": [[-1.96, -5.06, 6.98], [-0.0, -3.82, 7.16], [3.89, -6.99, 8.08], [-1.94, -4.18, 8.96], [-0.0, -2.99, 9.17], [-1.94, -5.95, 10.56], [0.0, -4.66, 10.84], [3.88, -8.12, 11.76], [-1.94, -5.21, 12.69], [0.0, -4.01, 13.07], [0.0, -0.59, 14.16], [0.0, -5.8, 14.54], [-1.94, -2.88, 15.46], [-1.94, -6.38, 16.39], [0.0, -5.18, 16.77], [0.0, -1.76, 17.86], [3.88, -6.97, 18.24], [-1.94, -4.06, 19.17], [0.0, -1.15, 20.09], [0.0, -6.36, 20.47], [0.0, -2.94, 21.56], [3.88, -8.15, 21.94], [-1.94, -5.26, 22.85], [0.0, -2.3, 23.79], [3.89, -7.46, 24.1], [0.02, -3.98, 25.4], [-1.91, -2.83, 25.66], [-1.93, -6.39, 26.56], [-0.01, -3.36, 27.56], [3.81, -8.41, 27.77], [1.93, -5.06, 6.98], [-1.94, -10.23, 7.16], [-3.88, -6.99, 8.08], [1.94, -4.18, 8.96], [-1.94, -9.4, 9.17], [1.94, -5.95, 10.56], [3.88, -4.66, 10.84], [-3.88, -8.12, 11.76], [1.94, -5.21, 12.69], [-1.94, -10.42, 13.07], [-1.94, -7.0, 14.16], [3.88, -5.8, 14.54], [1.94, -2.88, 15.46], [1.94, -6.38, 16.39], [3.88, -5.18, 16.77], [-1.94, -8.17, 17.86], [-3.88, -6.97, 18.24], [1.94, -4.06, 19.17], [-1.94, -7.56, 20.09], [3.88, -6.36, 20.47], [-1.94, -9.35, 21.56], [-3.88, -8.15, 21.94], [1.95, -5.25, 22.87], [-1.95, -8.71, 23.78], [-3.88, -7.43, 24.06], [-1.97, -10.39, 25.44], [1.94, -2.78, 25.67], [1.96, -6.39, 26.66], [-1.9, -9.74, 27.58], [-3.9, -8.07, 27.65], [-0.02, -11.47, 6.98], [1.94, -10.23, 7.16], [0.01, -6.99, 8.08], [-0.0, -10.59, 8.96], [1.94, -9.4, 9.17], [-0.0, -12.37, 10.56], [-3.88, -4.66, 10.84], [0.0, -8.12, 11.76], [0.0, -11.62, 12.69], [1.94, -10.42, 13.07], [1.94, -7.0, 14.16], [-3.88, -5.8, 14.54], [0.0, -9.3, 15.46], [0.0, -12.8, 16.39], [-3.88, -5.18, 16.77], [1.94, -8.17, 17.86], [0.0, -6.97, 18.24], [0.0, -10.47, 19.17], [1.94, -7.56, 20.09], [-3.88, -6.36, 20.47], [1.94, -9.35, 21.56], [0.0, -8.15, 21.94], [-0.01, -11.67, 22.86], [1.95, -8.72, 23.81], [-0.01, -7.47, 24.09], [1.94, -10.4, 25.42], [-0.03, -9.24, 25.63], [5.78, -6.41, 26.62], [1.93, -9.61, 27.46], [0.06, -8.34, 27.72], [-5.26, -5.87, 39.17], [-2.34, -8.51, 39.25], [-2.34, -7.57, 36.41], [0.58, -0.65, 36.41], [-5.23, -6.04, 33.22], [-2.37, -8.46, 33.43], [-2.37, -7.46, 30.64], [0.45, -1.7, 30.76], [0.57, -9.07, 39.17], [-2.34, -5.31, 39.25], [-2.34, -4.36, 36.41], [0.58, -10.27, 36.41], [0.54, -9.32, 33.43], [-2.28, -5.08, 33.33], [-2.38, -4.49, 30.43], [0.58, -10.54, 30.65], [0.57, -5.87, 39.17], [3.48, -8.51, 39.25], [3.49, -7.57, 36.41], [0.58, -7.06, 36.41], [0.58, -6.06, 33.48], [3.49, -8.44, 33.48], [3.59, -6.82, 30.8], [0.68, -7.44, 30.82], [0.57, -2.66, 39.17], [3.48, -5.31, 39.25], [3.49, -4.36, 36.41], [0.58, -3.86, 36.41], [0.57, -2.99, 33.39], [3.48, -5.11, 33.33], [3.56, -3.99, 29.61], [0.43, -4.48, 29.34]], "largest_force_eV_per_A": 0.043}, "notes_on_the_results": {"warnings": ["The Fermi level has reached r²SCAN's own conduction band, whose carriers hold it back, so the barriers are less sure. The edges are read just behind the relaxed atoms.", "The joined cell has rearranged, moving an atom of Sn in Sn by 1.5 Å, and another search could end elsewhere.", "The comparison with measurements had no search of the whole zone, and took every spin–orbit shift from r²SCAN, so it doesn't test how the edges of Bi₂O₂Se are found here."], "why_null": "Values of electron_barrier_eV, hole_barrier_eV and interface_dipole_eV that aren't known to be sound are left out."}, "run_times": ["structure search with the learned potential PET-MAD and D3 (122 atoms): 202 s on 16 vCPUs (Intel Xeon).", "r²SCAN+rVV10 potentials and edges of a bulk crystal in our DFT code (5 atoms): 5 s on 16 vCPUs (AMD EPYC).", "HSE06 band edges of a bulk crystal in our DFT code (5 atoms): 6 s on 16 vCPUs (AMD EPYC).", "r²SCAN+rVV10 relaxation of a slab in our DFT code, 3 runs (32 to 122 atoms): 40 to 324 s each on 16 vCPUs (AMD EPYC, Intel Xeon).", "r²SCAN+rVV10 single point of a slab in our DFT code, 3 runs (32 to 122 atoms): 22 to 276 s each on 16 vCPUs (AMD EPYC).", "HSE06 band edges of Bi₂O₂Se, at listed points and over the zone, in our DFT code (5 atoms): 14 s on 16 vCPUs (AMD EPYC).", "HSE06 band edges of Bi₂O₂Se over the zone, without and with spin–orbit coupling, each started from r²SCAN, in our DFT code (5 atoms): 34 s on 16 vCPUs (Intel Xeon)."]}